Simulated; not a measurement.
{"material": "I4/mmm Mn₃Ga(001) on I4/mmm BaO₂(001)", "family": "metals on semiconductors and insulators", "design": {"substrate": "BaO2", "film": "Mn3Ga", "fit": 1}, "method": "One abrupt interface between two stoichiometric slabs in vacuum, at 0 K, with the film strained to the substrate. Indices are on the axes of each space group's standard setting. Each crystal was relaxed beforehand in r²SCAN+rVV10 in VASP. The learned potential PET-MAD ranked its faces and endings, and with D3 chose the arrangement, and but for magnetic metals and some other magnets set the film's thinning and inner displacements and each slab's far face, which DFT holds as they are. r²SCAN+rVV10 in our DFT code (PAW, 480 eV, dipole correction) relaxed up to 6 Å on each side of the interface, and the same atoms of each slab alone, for up to three pairs of endings. The values are those of the pair with the highest work of separation less the cost of its two cuts, which is the potential's less what the bare slabs gain in DFT. Band edges are those of the unstrained bulk crystals in HSE06, plus any spin–orbit shift from r²SCAN in VASP, lined up by the atoms' potentials in each slab's middle, and followed to the interface along any field there.", "check_against_measurements": {"summary": "The barriers were compared with published measurements on 249 pairs, whatever face was measured and with a pair's two barriers related by its measured gap, and were 0.45 eV off for electrons and 0.53 for holes (root mean square), with the largest misses on wide gaps. Their differences between two substrates under one metal beat predicting none, though for electrons only narrowly without the gaps of over 5 eV, but those between two metals on one substrate didn't: they were 0.44 eV off against 0.38, though 70% of those measured at 0.2 eV or more had the right sign. The works were compared with those of 62 pairs, mostly from liquid drops on ceramics or glass and then raised by 28% (the median by which the solid metals' calculated surface energies exceed their liquids' measured surface tensions), and were 0.76 J/m² too high on average, most of all on nitrides, SiC and diamond, and their differences were worse than predicting none (1.04 against 0.54 J/m²). The dipole is unchecked. Where two metals' barriers were calculated to differ by 0.65 eV or more, the measured difference was typically a third of that, so a ranking of metals is the calculation's, and may not hold in real contacts. The 25 electron barriers that were calculated at 0.6 eV or less, with 1.5 eV or more for holes, were 0.5 eV too low on average. About a fifth of the library was added after this comparison: most of its magnets, ordered alloys and semimetals, every crystal of over 24 atoms, and those with Pr, Nd or a noble gas. Eleven electron barriers with those metals, seven of them Cr's, were then 0.77 eV off, or 0.43 without Cr on BN, which was 2.2 eV too low. Three more were stopped unfinished.", "properties": {"electron barrier": {"bar": "missed, with an error in a change of substrate of 0.63 eV, against a bar of 0.40 and 1.31 for predicting no change", "least_change_taken_as_resolved": "0.65 eV"}, "hole barrier": {"bar": "missed, with an error in a change of substrate of 0.80 eV, against a bar of 0.40 and 1.71 for predicting no change", "least_change_taken_as_resolved": "0.8 eV"}}, "failed": {"a barrier's change between two metals on one substrate": "an error of 0.44 eV, against a bar of 0.40 and 0.38 for predicting no change", "work of separation": "an error in a change of 1.04 J/m², against a bar of 0.45 and 0.54 for predicting no change"}}, "known_limit": "Against measurements of liquid metals on crystals with a gap, this method's works of separation did worse than predicting no change. They are those of ideal, clean faces, and can be many times the measured ones, above all on diamond, SiC and nitrides. Our DFT code often warns that a k-mesh, which is shifted off Γ, lacks the crystal's symmetry. For 107 bulk crystals with that warning, the HSE06 gaps were within 0.1 eV of VASP's. Its effect on the slabs is untested.", "warnings": ["r²SCAN often makes a magnetic metal's moments too large, as it may Mn₃Ga's.", "Nothing tests how far the two crystals would react in time, or whether this interface could be grown. Other faces, endings or oxygen contents can give very different values."], "caution": "Some of these results are doubtful; see the notes after them.", "substrate": {"formula": "BaO2", "space_group": "I4/mmm", "lattice_lengths_A": [3.79, 3.79, 6.813], "face": "(001)", "cells_in_the_ending": 1, "outer_planes_before_relaxing": "O, Ba at 0.7 Å, O at 1.5 Å", "on_the_relaxed_bare_face": "each element's outermost atom lies at a depth of 0.0 Å for O and 0.8 Å for Ba", "hse06_gap_eV": 3.86, "r2scan_rvv10_gap_without_spin_orbit_coupling_eV": 2.68, "spin_orbit_coupling_included": true, "bare_ionisation_energy_eV": 5.54, "bare_electron_affinity_eV": 1.68}, "film": {"formula": "Mn3Ga", "space_group": "I4/mmm", "lattice_lengths_A": [3.802, 3.802, 7.279], "face": "(001)", "cells_in_the_ending": 1, "outer_planes_before_relaxing": "Mn₂, MnGa at 1.8 Å", "on_the_relaxed_bare_face": "each element's outermost atom lies at a depth of 0.0 Å for Mn and 2.0 Å for Ga", "note": "The lattice lengths are the unstrained crystal's, and the bare levels the strained film's.", "bare_work_function_eV": 4.29}, "fit": "1 cell of Mn₃Ga(001) on 1 of BaO₂(001), with [010] along [100], in 14.4 Å² and 34 atoms; the film is strained by −0.3% and −0.3% in the plane and +0.4% along its normal", "values": {"electron_barrier_eV": 2.95, "hole_barrier_eV": 0.91, "work_of_separation_J_per_m2": 3.92, "shortest_distance_across_A": 2.08, "interface_dipole_eV": -0.35}, "standard_errors": {}, "definitions": {"electron_barrier_eV": "The substrate's conduction edge less the Fermi level.", "hole_barrier_eV": "The Fermi level less the substrate's valence edge.", "work_of_separation_J_per_m2": "The energy to part the interface into two relaxed slabs, with the film still strained.", "shortest_distance_across_A": "The shortest distance between an atom of the substrate and one of the film.", "interface_dipole_eV": "How far joining raises the film's levels against the substrate's, from where a common vacuum level puts them."}, "search": ["the learned potential PET-MAD, with D3's dispersion, relaxed 32 placings of 2 pairs of endings, and has a work of separation of 5.81 J/m² for this one", "BaO₂ ends, before relaxing and in one cell of its face, in O, Ba at 0.7 Å, O at 1.5 Å", "Mn₃Ga ends, before relaxing and in one cell of its face, in Mn₂, MnGa at 1.8 Å", "the potential has no spin, and was given V in place of Mn", "in the search, magnetic Mn₃Ga kept its bulk's structure throughout"], "other_endings": [], "bonding": "shortest distance across 2.08 Å (Mn–O, the film's atom first); contacts within 1.17 times their covalent radii and 0.7 Å of both atoms' shortest: Mn–O 27.8 per nm² at 2.08–2.10 Å", "magnetism": ["bulk Mn₃Ga is ferrimagnetic, with 3.7 µB on Mn (opposed) and 2.9 µB on Mn and 2.0 µB for each formula unit, which came lowest from 10 collinear starts in VASP's r²SCAN before it was relaxed, by 82 meV for each magnetic atom; longer and non-collinear orders weren't tried, and the real crystal's may differ", "in our DFT code's spheres, which differ from VASP's, its magnetic atoms nearest the interface have 3.5 to 3.6 µB on Mn, against 4.0 µB on Mn at the bare face; inside the slab they have 2.9 to 3.6 µB on Mn", "with spins started as in the bulk, the joined cell has 10.1 µB, and its parts 10.1"], "moments_of_the_structures_atoms_bohr_magnetons": [0.0, -0.0, 0.0, 0.0, -0.0, 0.0, 0.0, -0.0, 0.0, 0.0, -0.0, 0.0, 0.0, 0.0, 0.0, 0.16, 0.01, 0.15, -3.94, 0.06, 2.8, 2.8, -3.57, -0.08, 2.93, 2.93, -3.56, -0.08, 2.66, 2.66, -3.65, -0.07, 3.54, 3.55], "structure": {"cell_A": [[3.79, 0.0, 0.0], [0.0, 3.79, 0.0], [0.0, 0.0, 48.0]], "symbols": "O Ba O O Ba O O Ba O O Ba O O Ba O O Ba O Mn Ga Mn Mn Mn Ga Mn Mn Mn Ga Mn Mn Mn Ga Mn Mn", "substrate_atoms": 18, "positions_from_the_learned_potential_A": [[3.79, 3.78, 7.0], [1.89, 1.88, 7.76], [3.78, 3.78, 8.5], [1.89, 1.9, 10.4], [3.79, 3.78, 11.14], [1.9, 1.9, 11.88], [3.79, 3.79, 13.79], [1.9, 1.9, 14.54], [0.0, 0.0, 15.28], [1.9, 1.9, 17.2], [0.0, 0.0, 17.95], [1.9, 1.9, 18.69], [3.79, 3.79, 20.61], [1.9, 1.89, 21.47], [0.01, 0.0, 22.06], [1.9, 1.91, 24.2], [0.0, 3.77, 24.58], [0.05, 3.39, 27.43], [0.05, 3.39, 41.0], [1.94, 1.5, 41.0], [1.94, 3.39, 39.17], [0.05, 1.5, 39.17], [1.94, 1.5, 37.35], [0.05, 3.39, 37.35], [0.05, 1.5, 35.52], [1.94, 3.39, 35.52], [0.05, 3.39, 33.69], [1.94, 1.5, 33.69], [1.94, 3.39, 31.87], [0.05, 1.5, 31.87], [1.94, 1.5, 30.04], [0.05, 3.39, 30.04], [0.05, 1.5, 28.22], [1.94, 3.39, 28.22]], "relaxed_positions_A": [[3.79, 3.78, 7.0], [1.89, 1.88, 7.76], [3.78, 3.78, 8.5], [1.89, 1.9, 10.4], [3.79, 3.78, 11.14], [1.9, 1.9, 11.88], [3.79, 3.79, 13.79], [1.9, 1.9, 14.54], [0.0, 0.0, 15.28], [1.9, 1.9, 17.2], [0.0, 0.0, 17.95], [1.9, 1.9, 18.69], [3.79, 3.79, 20.61], [1.9, 1.89, 21.39], [0.0, -0.0, 22.07], [1.9, 1.87, 24.27], [0.01, 3.76, 24.56], [0.04, 3.42, 27.29], [0.05, 3.4, 41.04], [1.94, 1.5, 41.04], [1.94, 3.4, 39.21], [0.05, 1.5, 39.21], [1.94, 1.5, 37.39], [0.05, 3.4, 37.39], [0.05, 1.5, 35.56], [1.94, 3.4, 35.56], [0.05, 3.4, 33.74], [1.94, 1.5, 33.74], [1.94, 3.4, 31.95], [0.05, 1.5, 31.95], [1.94, 1.5, 30.08], [0.05, 3.4, 30.23], [0.05, 1.52, 28.17], [1.94, 3.41, 28.15]], "largest_force_eV_per_A": 0.079}, "notes_on_the_results": {"warnings": ["The joined cell has rearranged, moving an atom of O in BaO₂ by 3.4 Å, and another search could end elsewhere.", "The crystals have begun to react or mix, and the values include that. These atoms have lost at least half of their shortest bonds to their own crystal, and are bonded to the other: 1 O of BaO₂ (from O to Mn)."]}, "run_times": ["structure search with the learned potential PET-MAD and D3 (34 atoms): 134 s on 16 vCPUs (AMD EPYC).", "r²SCAN+rVV10 potentials and edges of a bulk crystal in our DFT code (3 atoms): 4 s on 16 vCPUs (Intel Xeon).", "HSE06 band edges of a bulk crystal in our DFT code (3 atoms): 8 s on 16 vCPUs (AMD EPYC).", "r²SCAN+rVV10 relaxation of a slab in our DFT code (34 atoms): 1,330 s on 16 vCPUs (Intel Xeon).", "r²SCAN+rVV10 single point of a slab in our DFT code (34 atoms): 1,079 s on 16 vCPUs (Intel Xeon).", "r²SCAN+rVV10 relaxation of a slab in our DFT code, 2 runs (16 to 18 atoms): 19 to 63 s each on 16 vCPUs (AMD EPYC, Intel Xeon).", "r²SCAN+rVV10 single point of a slab in our DFT code, 2 runs (16 to 18 atoms): 17 to 45 s each on 16 vCPUs (Intel Xeon)."]}